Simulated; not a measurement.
{"material": "Fm-3m CaS(100) on I-4 ZnIn₂Se₄(100)", "family": "junctions of semiconductors and insulators", "design": {"substrate": "ZnIn2Se4", "film": "CaS", "fit": 1}, "method": "One abrupt interface between two stoichiometric slabs in vacuum, at 0 K, with the film strained to the substrate. Indices are on the axes of each space group's standard setting. Each crystal was relaxed beforehand in r²SCAN+rVV10 in VASP. The learned potential PET-MAD ranked its faces and endings, and with D3 chose the arrangement, and but for magnetic metals and some other magnets set the film's thinning and inner displacements and each slab's far face, which DFT holds as they are. r²SCAN+rVV10 in our DFT code (PAW, 480 eV, dipole correction) relaxed up to 6 Å on each side of the interface, and the same atoms of each slab alone, for up to three pairs of endings. The values are those of the pair with the highest work of separation less the cost of its two cuts, which is the potential's less what the bare slabs gain in DFT. Band edges are those of the unstrained bulk crystals in HSE06, plus any spin–orbit shift from r²SCAN in VASP, lined up by the atoms' potentials in each slab's middle, and followed to the interface along any field there.", "check_against_measurements": {"summary": "The valence offsets were compared with published measurements on 103 pairs, whatever face was measured, and the conduction offsets on 40, many of them derived from measured gaps. They were 0.91 and 0.93 eV off (root mean square). Half of the valence offsets were within 0.38 eV, but 19 missed by over 1 eV, and the worst by 3.9 eV. Sorted afterwards, those with a face that is said to be made neutral by a partly filled plane, or with a warning of a field, did no better than predicting no change, and those with a gap of over 6 eV were about 1.2 eV off. The work and the dipole are unchecked. About a fifth of the library was added after this comparison: most of its magnets, ordered alloys and semimetals, every crystal of over 24 atoms, and those with Pr, Nd or a noble gas.", "properties": {"valence offset": {"bar": "missed, with a mean error in a change of 0.92 eV, against a bar of 0.35 and 1.76 for predicting no change", "least_change_taken_as_resolved": "0.95 eV"}, "conduction offset": {"bar": "missed, with a mean error in a change of 0.70 eV, against a bar of 0.35 and 1.42 for predicting no change", "least_change_taken_as_resolved": "0.95 eV"}}}, "known_limit": "Our DFT code often warns that a k-mesh, which is shifted off Γ, lacks the crystal's symmetry. For 107 bulk crystals with that warning, the HSE06 gaps were within 0.1 eV of VASP's. Its effect on the slabs is untested.", "warnings": ["Nothing tests how far the two crystals would react in time, or whether this interface could be grown. Other faces, endings or oxygen contents can give very different values."], "caution": "Some of these results are doubtful; see the notes after them.", "substrate": {"formula": "ZnIn2Se4", "space_group": "I-4", "lattice_lengths_A": [5.704, 5.704, 11.548], "face": "(100)", "cells_in_the_ending": 1, "outer_planes_before_relaxing": "Se₂, ZnIn₂ at 1.6 Å, Se₃ at 3.0 Å (the cut goes through a plane of Se₃, and leaves it partly filled, with Se₂)", "on_the_relaxed_bare_face": "each element's outermost atom lies at a depth of 0.0 Å for Se, 1.3 Å for In and 2.0 Å for Zn", "hse06_gap_eV": 1.82, "r2scan_rvv10_gap_without_spin_orbit_coupling_eV": 1.47, "spin_orbit_coupling_included": true, "bare_ionisation_energy_eV": 6.76, "bare_electron_affinity_eV": 4.95}, "film": {"formula": "CaS", "space_group": "Fm-3m", "lattice_lengths_A": [5.684, 5.684, 5.684], "face": "(100)", "cells_in_the_ending": 1, "outer_planes_before_relaxing": "CaS, CaS at 2.8 Å", "on_the_relaxed_bare_face": "each element's outermost atom lies at a depth of 0.0 Å for S and 0.1 Å for Ca", "note": "The lattice lengths are the unstrained crystal's, and the bare levels the strained film's.", "hse06_gap_eV": 3.4, "r2scan_rvv10_gap_without_spin_orbit_coupling_eV": 2.75, "spin_orbit_coupling_included": false, "bare_ionisation_energy_eV": 5.39, "bare_electron_affinity_eV": 1.99}, "fit": "4 cells of CaS(100) on 1 of ZnIn₂Se₄(100), with [001] along [010], in 65.9 Å² and 112 atoms; the film is strained by +1.6% and +0.4% in the plane and −0.1% along its normal", "values": {"valence_offset_eV": 1.01, "conduction_offset_eV": 2.59, "work_of_separation_J_per_m2": 0.28, "shortest_distance_across_A": 3.26, "interface_dipole_eV": -0.37, "alignment": "staggered (type II), with the lower conduction edge in ZnIn₂Se₄ and the higher valence edge in CaS"}, "standard_errors": {}, "definitions": {"valence_offset_eV": "The film's valence edge less the substrate's.", "conduction_offset_eV": "The film's conduction edge less the substrate's.", "work_of_separation_J_per_m2": "The energy to part the interface into two relaxed slabs, with the film still strained.", "shortest_distance_across_A": "The shortest distance between an atom of the substrate and one of the film.", "interface_dipole_eV": "How far joining raises the film's levels against the substrate's, from where a common vacuum level puts them."}, "search": ["the learned potential PET-MAD, with D3's dispersion, relaxed 32 placings, and has a work of separation of 0.36 J/m² for this one", "ZnIn₂Se₄ ends, before relaxing and in one cell of its face, in Se₂, ZnIn₂ at 1.6 Å, Se₃ at 3.0 Å (the cut goes through a plane of Se₃, and leaves it partly filled, with Se₂)", "CaS ends, before relaxing and in one cell of its face, in CaS, CaS at 2.8 Å"], "other_endings": [], "bonding": "shortest distance across 3.26 Å (S–Se, the film's atom first); contacts within 1.17 times their covalent radii and 0.7 Å of both atoms' shortest: Ca–Se 6.1 per nm² at 3.28–3.38 Å", "structure": {"cell_A": [[5.704, 0.0, 0.0], [0.0, 11.548, 0.0], [0.0, 0.0, 57.6]], "symbols": "Se Se Zn In In Se Se Se Se Zn In In Se Se Se Se Zn In In Se Se Se Se Zn In In Se Se Se Se Zn In In Se Se Se Se Zn In In Se Se Se Se Zn In In Se Se Se Se Zn In In Se Se Ca S Ca S Ca S Ca S Ca S Ca S Ca S Ca S Ca S Ca S Ca S Ca S Ca S Ca S Ca S Ca S Ca S Ca S Ca S Ca S Ca S Ca S Ca S Ca S Ca S Ca S Ca S Ca S", "substrate_atoms": 56, "positions_from_the_learned_potential_A": [[4.33, 10.2, 7.3], [1.54, 7.04, 7.35], [2.51, 6.18, 9.26], [3.22, 11.06, 9.35], [0.02, 8.53, 8.66], [1.35, 4.26, 10.22], [4.47, 1.53, 10.35], [4.18, 7.36, 10.5], [1.33, 9.95, 10.59], [0.01, 0.02, 11.88], [5.69, 5.77, 11.87], [2.84, 2.9, 11.86], [4.2, 10.03, 13.09], [1.62, 7.29, 13.22], [1.23, 1.52, 13.37], [4.35, 4.26, 13.49], [2.85, 5.77, 14.72], [2.85, 0.0, 14.72], [5.7, 8.66, 14.72], [1.35, 4.26, 15.95], [4.48, 1.52, 16.07], [4.08, 7.29, 16.22], [1.5, 10.03, 16.34], [5.7, 0.0, 17.57], [5.7, 5.77, 17.57], [2.85, 2.89, 17.57], [4.2, 10.03, 18.8], [1.62, 7.29, 18.92], [1.23, 1.52, 19.07], [4.35, 4.26, 19.19], [2.85, 5.77, 20.42], [2.85, 0.0, 20.42], [5.7, 8.66, 20.42], [1.35, 4.26, 21.65], [4.48, 1.52, 21.77], [4.08, 7.29, 21.92], [1.5, 10.03, 22.05], [5.7, 0.0, 23.27], [5.7, 5.77, 23.27], [2.85, 2.89, 23.27], [4.2, 10.03, 24.5], [1.62, 7.29, 24.62], [1.23, 1.5, 24.79], [4.36, 4.28, 24.91], [2.86, 5.82, 26.1], [2.85, 11.53, 26.11], [0.01, 8.67, 26.11], [1.53, 4.2, 27.39], [4.38, 1.55, 27.49], [4.08, 7.34, 27.68], [1.51, 10.01, 27.78], [0.29, 0.32, 28.72], [5.35, 5.32, 28.62], [2.81, 2.74, 29.25], [1.3, 1.24, 30.61], [4.24, 4.36, 30.66], [2.82, 0.02, 50.22], [5.67, 0.02, 50.3], [5.67, 0.02, 47.47], [2.82, 0.02, 47.44], [2.82, 0.02, 44.62], [5.67, 0.02, 44.62], [5.67, 0.02, 41.78], [2.82, 0.02, 41.78], [2.82, 0.02, 38.94], [5.67, 0.02, 38.94], [5.65, 0.04, 36.09], [2.8, 0.02, 36.13], [2.76, 0.02, 33.27], [5.59, 11.52, 33.34], [2.82, 5.8, 50.22], [5.67, 5.8, 50.3], [5.67, 5.8, 47.47], [2.82, 5.8, 47.44], [2.82, 5.8, 44.62], [5.67, 5.8, 44.62], [5.67, 5.8, 41.78], [2.82, 5.8, 41.78], [2.82, 5.8, 38.94], [5.67, 5.8, 38.94], [5.69, 5.78, 36.08], [2.84, 5.8, 36.13], [2.86, 5.8, 33.3], [0.03, 5.84, 33.31], [5.67, 2.91, 50.22], [2.82, 2.91, 50.3], [2.82, 2.91, 47.47], [5.67, 2.91, 47.44], [5.67, 2.91, 44.62], [2.82, 2.91, 44.62], [2.82, 2.91, 41.78], [5.67, 2.91, 41.78], [5.67, 2.91, 38.94], [2.82, 2.91, 38.94], [2.82, 2.91, 36.09], [5.67, 2.91, 36.11], [5.69, 2.89, 33.19], [2.83, 2.92, 33.34], [5.67, 8.68, 50.22], [2.82, 8.68, 50.3], [2.82, 8.68, 47.47], [5.67, 8.68, 47.44], [5.67, 8.68, 44.62], [2.82, 8.68, 44.62], [2.82, 8.68, 41.78], [5.67, 8.68, 41.78], [5.67, 8.68, 38.94], [2.82, 8.68, 38.94], [2.82, 8.69, 36.07], [5.67, 8.68, 36.15], [5.67, 8.68, 33.36], [2.81, 8.68, 33.24]], "relaxed_positions_A": [[4.33, 10.2, 7.3], [1.54, 7.04, 7.35], [2.51, 6.18, 9.26], [3.22, 11.06, 9.35], [0.02, 8.53, 8.66], [1.35, 4.26, 10.22], [4.47, 1.53, 10.35], [4.18, 7.36, 10.5], [1.33, 9.95, 10.59], [0.01, 0.02, 11.88], [5.69, 5.77, 11.87], [2.84, 2.9, 11.86], [4.2, 10.03, 13.09], [1.62, 7.29, 13.22], [1.23, 1.52, 13.37], [4.35, 4.26, 13.49], [2.85, 5.77, 14.72], [2.85, 0.0, 14.72], [5.7, 8.66, 14.72], [1.35, 4.26, 15.95], [4.48, 1.52, 16.07], [4.08, 7.29, 16.22], [1.5, 10.03, 16.34], [5.7, 0.0, 17.57], [5.7, 5.77, 17.57], [2.85, 2.89, 17.57], [4.2, 10.03, 18.8], [1.62, 7.29, 18.92], [1.23, 1.52, 19.07], [4.35, 4.26, 19.19], [2.85, 5.77, 20.42], [2.85, 0.0, 20.42], [5.7, 8.66, 20.42], [1.35, 4.26, 21.65], [4.48, 1.52, 21.77], [4.08, 7.29, 21.92], [1.5, 10.03, 22.05], [5.7, 0.0, 23.27], [5.7, 5.77, 23.27], [2.85, 2.89, 23.27], [4.2, 10.03, 24.5], [1.62, 7.29, 24.62], [1.23, 1.5, 24.78], [4.35, 4.28, 24.9], [2.85, 5.82, 26.13], [2.85, 11.53, 26.13], [0.0, 8.66, 26.13], [1.52, 4.2, 27.39], [4.37, 1.58, 27.46], [4.09, 7.32, 27.67], [1.5, 10.01, 27.78], [0.28, 0.36, 28.7], [5.37, 5.31, 28.7], [2.79, 2.74, 29.29], [1.27, 1.23, 30.62], [4.21, 4.35, 30.71], [2.83, 0.03, 50.21], [5.68, 0.03, 50.29], [5.68, 0.03, 47.46], [2.82, 0.03, 47.43], [2.82, 0.03, 44.61], [5.68, 0.03, 44.61], [5.68, 0.03, 41.77], [2.82, 0.03, 41.77], [2.82, 0.03, 38.93], [5.68, 0.03, 38.93], [5.66, 0.04, 36.11], [2.8, 0.03, 36.11], [2.78, 0.01, 33.3], [5.61, 11.53, 33.32], [2.83, 5.8, 50.21], [5.68, 5.8, 50.29], [5.68, 5.81, 47.46], [2.82, 5.81, 47.43], [2.82, 5.8, 44.61], [5.68, 5.8, 44.61], [5.68, 5.8, 41.77], [2.82, 5.8, 41.77], [2.82, 5.8, 38.93], [5.68, 5.8, 38.93], [5.69, 5.79, 36.1], [2.84, 5.81, 36.11], [2.85, 5.83, 33.34], [0.03, 5.84, 33.28], [5.68, 2.92, 50.21], [2.83, 2.92, 50.29], [2.83, 2.92, 47.46], [5.68, 2.92, 47.43], [5.68, 2.92, 44.61], [2.82, 2.92, 44.61], [2.82, 2.92, 41.77], [5.68, 2.92, 41.77], [5.68, 2.92, 38.93], [2.82, 2.92, 38.93], [2.83, 2.92, 36.11], [5.68, 2.92, 36.09], [5.69, 2.9, 33.26], [2.84, 2.93, 33.31], [5.68, 8.69, 50.21], [2.83, 8.69, 50.29], [2.83, 8.69, 47.46], [5.68, 8.69, 47.43], [5.68, 8.69, 44.61], [2.82, 8.69, 44.61], [2.82, 8.69, 41.77], [5.68, 8.69, 41.77], [5.68, 8.69, 38.93], [2.82, 8.69, 38.93], [2.82, 8.7, 36.09], [5.67, 8.69, 36.13], [5.67, 8.69, 33.37], [2.82, 8.69, 33.23]], "largest_force_eV_per_A": 0.022}, "notes_on_the_results": {"warnings": ["ZnIn₂Se₄'s bare levels, and so the dipole, are those of its partly filled plane, and may be far from a real surface's. So may the line-up, where the crystals hardly bond."]}, "run_times": ["structure search with the learned potential PET-MAD and D3 (112 atoms): 183 s on 16 vCPUs (AMD EPYC).", "r²SCAN+rVV10 potentials and edges of a bulk crystal in our DFT code, 2 runs (2 to 7 atoms): 4 to 6 s each on 16 vCPUs (AMD EPYC).", "HSE06 band edges of a bulk crystal in our DFT code, 2 runs (2 to 7 atoms): 10 to 12 s each on 16 vCPUs (AMD EPYC, Intel Xeon).", "r²SCAN+rVV10 relaxation of a slab in our DFT code, 3 runs (56 to 112 atoms): 55 to 511 s each on 16 vCPUs (AMD EPYC).", "r²SCAN+rVV10 single point of a slab in our DFT code, 3 runs (56 to 112 atoms): 34 to 162 s each on 16 vCPUs (AMD EPYC)."]}